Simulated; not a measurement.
{"material": "P2₁ HfZrO₄(001) [ferroelectric hafnia (100)] on Pnma Ca₂Si(001)", "family": "junctions of semiconductors and insulators", "design": {"substrate": "Ca2Si", "film": "HfZrO4 P2_1", "fit": 1}, "method": "One abrupt interface between two stoichiometric slabs in vacuum, at 0 K, with the film strained to the substrate. Indices are on the axes of each space group's standard setting. Each crystal was relaxed beforehand in r²SCAN+rVV10 in VASP. The learned potential PET-MAD ranked its faces and endings, and with D3 chose the arrangement, and but for magnetic metals and some other magnets set the film's thinning and inner displacements and each slab's far face, which DFT holds as they are. r²SCAN+rVV10 in our DFT code (PAW, 480 eV, dipole correction) relaxed up to 6 Å on each side of the interface, and the same atoms of each slab alone, for up to three pairs of endings. The values are those of the pair with the highest work of separation less the cost of its two cuts, which is the potential's less what the bare slabs gain in DFT. Band edges are those of the unstrained bulk crystals in HSE06, plus any spin–orbit shift from r²SCAN in VASP, lined up by the atoms' potentials in each slab's middle, and followed to the interface along any field there.", "check_against_measurements": {"summary": "The valence offsets were compared with published measurements on 103 pairs, whatever face was measured, and the conduction offsets on 40, many of them derived from measured gaps. They were 0.91 and 0.93 eV off (root mean square). Half of the valence offsets were within 0.38 eV, but 19 missed by over 1 eV, and the worst by 3.9 eV. Sorted afterwards, those with a face that is said to be made neutral by a partly filled plane, or with a warning of a field, did no better than predicting no change, and those with a gap of over 6 eV were about 1.2 eV off. The work and the dipole are unchecked. About a fifth of the library was added after this comparison: most of its magnets, ordered alloys and semimetals, every crystal of over 24 atoms, and those with Pr, Nd or a noble gas.", "properties": {"valence offset": {"bar": "missed, with a mean error in a change of 0.92 eV, against a bar of 0.35 and 1.76 for predicting no change", "least_change_taken_as_resolved": "0.95 eV"}, "conduction offset": {"bar": "missed, with a mean error in a change of 0.70 eV, against a bar of 0.35 and 1.42 for predicting no change", "least_change_taken_as_resolved": "0.95 eV"}}}, "warnings": ["Under this face, HfZrO₄'s ordered cell has planes with unlike shares of Hf and Zr, where a random alloy's are alike. So its bare levels and the values belong to this ordering and ending, and needn't be the alloy's.", "HfZrO₄ is a small ordered cell, which stands for a crystal whose mixed atoms are usually disordered. Its gap and band edges may differ from a random one's by a few tenths of an eV.", "Nothing tests how far the two crystals would react in time, or whether this interface could be grown. Other faces, endings or oxygen contents can give very different values."], "caution": "Some of these results are doubtful; see the notes after them.", "substrate": {"formula": "Ca2Si", "space_group": "Pnma", "lattice_lengths_A": [7.59, 4.809, 8.998], "face": "(001)", "cells_in_the_ending": 1, "outer_planes_before_relaxing": "Ca, CaSi at 0.8 Å, CaSi at 2.4 Å", "on_the_relaxed_bare_face": "each element's outermost atom lies at a depth of 0.0 Å for Ca and 0.6 Å for Si", "hse06_gap_eV": 0.68, "r2scan_rvv10_gap_without_spin_orbit_coupling_eV": 0.5, "spin_orbit_coupling_included": false, "bare_ionisation_energy_eV": 2.78, "bare_electron_affinity_eV": 2.11}, "film": {"formula": "HfZrO4", "space_group": "P2_1", "lattice_lengths_A": [5.039, 5.06, 5.247], "face": "(001)", "cells_in_the_ending": 1, "outer_planes_before_relaxing": "O, O at 0.5 Å, Hf at 1.0 Å, Hf at 1.4 Å (the cut goes through a plane of O₂, and leaves it partly filled, with O)", "on_the_relaxed_bare_face": "each element's outermost atom lies at a depth of 0.0 Å for O, 0.9 Å for Hf and 3.6 Å for Zr", "note": "The lattice lengths are the unstrained crystal's, and the bare levels the strained film's.", "hse06_gap_eV": 5.72, "r2scan_rvv10_gap_without_spin_orbit_coupling_eV": 4.6, "spin_orbit_coupling_included": true, "bare_ionisation_energy_eV": 8.74, "bare_electron_affinity_eV": 3.02}, "fit": "3 cells of HfZrO₄(001) on 2 of Ca₂Si(001), with [100] along [010], in 73.0 Å² and 204 atoms; the film is strained by +0.0% and −4.6% in the plane and +2.2% along its normal", "values": {"valence_offset_eV": -4.8, "conduction_offset_eV": 0.24, "work_of_separation_J_per_m2": 1.31, "shortest_distance_across_A": 2.3, "interface_dipole_eV": 1.15, "alignment": "straddling (type I), with the lower conduction edge in Ca₂Si and the higher valence edge in Ca₂Si"}, "standard_errors": {"work_of_separation_J_per_m2": 0.01, "valence_offset_eV": 0.13, "conduction_offset_eV": 0.13, "interface_dipole_eV": 0.06}, "definitions": {"valence_offset_eV": "The film's valence edge less the substrate's.", "conduction_offset_eV": "The film's conduction edge less the substrate's.", "work_of_separation_J_per_m2": "The energy to part the interface into two relaxed slabs, with the film still strained.", "shortest_distance_across_A": "The shortest distance between an atom of the substrate and one of the film.", "interface_dipole_eV": "How far joining raises the film's levels against the substrate's, from where a common vacuum level puts them.", "standard_errors": "Rough allowances for tied endings, a field in a slab, charge in r²SCAN's bands or a semimetal's gap on the k-mesh. They aren't statistical, and leave out the method's own error."}, "search": ["the learned potential PET-MAD, with D3's dispersion, relaxed 32 placings of 2 pairs of endings, and has a work of separation of 1.51 J/m² for this one", "Ca₂Si ends, before relaxing and in one cell of its face, in Ca, CaSi at 0.8 Å, CaSi at 2.4 Å", "HfZrO₄ ends, before relaxing and in one cell of its face, in O, O at 0.5 Å, Hf at 1.0 Å, Hf at 1.4 Å (the cut goes through a plane of O₂, and leaves it partly filled, with O)", "HfZrO₄'s indices are on its ordered cell's axes, and its (001) is the (100) face of its parent ferroelectric hafnia", "HfZrO₄ is chiral, and the search may have laid it in either hand"], "other_endings": ["in the same DFT with HfZrO₄ ending in O, O at 0.5 Å, Zr at 1.1 Å, Zr at 1.4 Å (the cut goes through a plane of O₂, and leaves it partly filled, with O), which ranks 0.03 J/m² behind: valence offset −4.55 eV, conduction offset +0.50 eV, dipole +1.27 eV and work of separation 1.28 J/m², with a bare ionisation energy of 8.60 eV for HfZrO₄ and O–Ca nearest across (its joined cell's furthest atom, of O, moved 1.10 Å)", "another pair of endings ties with the first, in this ranking or in the potential's alone, so its values could have come first"], "bonding": "shortest distance across 2.30 Å (O–Ca, the film's atom first); contacts within 1.17 times their covalent radii and 0.7 Å of both atoms' shortest: O–Ca 9.6 per nm² at 2.30–2.54 Å, Hf–Si 2.7 per nm² at 2.78–2.97 Å", "structure": {"cell_A": [[4.809, 0.0, 0.0], [0.0, 15.18, 0.0], [0.0, 0.0, 57.6]], "symbols": "Ca Si Ca Ca Si Ca Ca Si Ca Ca Si Ca Ca Si Ca Ca Si Ca Ca Si Ca Ca Si Ca Ca Si Ca Ca Si Ca Ca Si Ca Ca Si Ca Ca Si Ca Ca Si Ca Ca Si Ca Ca Si Ca Ca Si Ca Ca Si Ca Ca Si Ca Ca Si Ca O O Zr Zr O O O O Hf Hf O O O O Zr Zr O O O O Hf Hf O O O O Zr Zr O O O O Hf Hf O O O O Zr Zr O O O O Hf Hf O O O O Zr Zr O O O O Hf Hf O O O O Zr Zr O O O O Hf Hf O O O O Zr Zr O O O O Hf Hf O O O O Zr Zr O O O O Hf Hf O O O O Zr Zr O O O O Hf Hf O O O O Zr Zr O O O O Hf Hf O O O O Zr Zr O O O O Hf Hf O O O O Zr Zr O O O O Hf Hf O O", "substrate_atoms": 60, "positions_from_the_learned_potential_A": [[3.61, 3.54, 7.05], [1.2, 1.94, 7.68], [1.19, 6.58, 7.7], [3.61, 1.07, 9.17], [3.6, 5.68, 9.33], [1.2, 3.68, 10.08], [1.21, 7.48, 11.34], [3.61, 1.92, 12.02], [3.61, 4.97, 12.28], [1.2, 2.62, 13.63], [1.2, 5.67, 13.89], [3.61, 0.15, 14.56], [3.61, 3.94, 15.85], [1.2, 1.87, 16.52], [1.2, 6.42, 16.78], [3.61, 1.17, 18.13], [3.61, 5.72, 18.39], [1.2, 3.65, 19.06], [1.2, 7.44, 20.34], [3.61, 1.92, 21.02], [3.61, 4.97, 21.28], [1.2, 2.62, 22.63], [1.2, 5.67, 22.89], [3.59, 0.14, 23.66], [3.62, 3.79, 24.85], [1.2, 1.93, 25.48], [1.25, 6.32, 25.75], [3.53, 1.2, 27.53], [3.66, 5.38, 27.34], [1.1, 3.86, 27.89], [3.61, 11.13, 7.05], [1.2, 9.53, 7.68], [1.19, 14.17, 7.7], [3.61, 8.66, 9.17], [3.6, 13.27, 9.33], [1.2, 11.27, 10.08], [1.21, 15.07, 11.34], [3.61, 9.51, 12.02], [3.61, 12.56, 12.28], [1.2, 10.21, 13.63], [1.2, 13.26, 13.89], [3.61, 7.74, 14.56], [3.61, 11.53, 15.85], [1.2, 9.46, 16.52], [1.2, 14.01, 16.78], [3.61, 8.76, 18.13], [3.61, 13.31, 18.39], [1.2, 11.24, 19.06], [1.2, 15.03, 20.34], [3.61, 9.51, 21.02], [3.61, 12.56, 21.28], [1.2, 10.21, 22.63], [1.2, 13.26, 22.89], [3.63, 7.72, 23.61], [3.59, 11.48, 24.85], [1.21, 9.31, 25.51], [1.16, 14.22, 25.75], [3.7, 8.39, 27.4], [3.57, 13.36, 27.07], [1.17, 11.45, 27.75], [4.65, 5.03, 50.55], [2.29, 7.76, 50.36], [3.54, 6.36, 49.59], [1.03, 8.95, 49.36], [2.04, 5.5, 48.69], [4.57, 7.61, 48.38], [4.55, 5.08, 47.89], [2.04, 8.09, 47.52], [1.01, 6.37, 46.94], [3.58, 8.92, 46.57], [2.61, 5.64, 46.03], [0.09, 7.61, 45.57], [0.09, 5.09, 45.28], [2.66, 8.25, 44.75], [3.58, 6.35, 44.25], [0.98, 8.88, 43.87], [1.89, 5.72, 43.37], [4.46, 7.61, 42.79], [4.46, 5.08, 42.62], [1.92, 8.24, 42.06], [0.97, 6.37, 41.57], [3.59, 8.9, 41.19], [2.64, 5.7, 40.69], [0.1, 7.61, 40.13], [0.1, 5.08, 39.97], [2.67, 8.25, 39.39], [3.58, 6.35, 38.88], [0.98, 8.88, 38.51], [1.89, 5.72, 38.0], [4.46, 7.61, 37.43], [4.46, 5.08, 37.26], [1.92, 8.24, 36.7], [0.97, 6.37, 36.2], [3.59, 8.9, 35.82], [2.64, 5.7, 35.33], [0.07, 7.58, 34.76], [0.05, 5.05, 34.47], [2.62, 8.15, 34.05], [3.46, 6.31, 33.5], [0.95, 8.77, 33.2], [1.82, 5.66, 32.5], [4.4, 7.57, 32.15], [4.35, 5.05, 31.61], [1.88, 7.99, 31.33], [0.75, 6.5, 30.66], [3.39, 9.08, 30.78], [1.86, 5.11, 29.77], [4.48, 8.01, 29.54], [4.65, 10.09, 50.55], [2.29, 12.82, 50.36], [3.54, 11.42, 49.59], [1.03, 14.01, 49.36], [2.04, 10.56, 48.69], [4.57, 12.67, 48.38], [4.55, 10.14, 47.89], [2.04, 13.14, 47.52], [1.01, 11.43, 46.94], [3.58, 13.98, 46.57], [2.61, 10.7, 46.03], [0.09, 12.67, 45.57], [0.09, 10.15, 45.28], [2.66, 13.31, 44.75], [3.58, 11.41, 44.25], [0.98, 13.94, 43.87], [1.89, 10.78, 43.37], [4.46, 12.67, 42.79], [4.46, 10.14, 42.62], [1.92, 13.3, 42.06], [0.97, 11.43, 41.57], [3.59, 13.96, 41.19], [2.64, 10.76, 40.69], [0.1, 12.67, 40.13], [0.1, 10.14, 39.97], [2.67, 13.31, 39.39], [3.58, 11.41, 38.88], [0.98, 13.94, 38.51], [1.89, 10.78, 38.0], [4.46, 12.67, 37.43], [4.46, 10.14, 37.26], [1.92, 13.3, 36.7], [0.97, 11.43, 36.2], [3.59, 13.96, 35.82], [2.64, 10.76, 35.33], [0.1, 12.7, 34.82], [0.14, 10.13, 34.55], [2.65, 13.24, 33.98], [3.66, 11.44, 33.57], [1.08, 14.02, 33.08], [2.25, 10.4, 32.47], [0.0, 12.56, 32.29], [4.68, 10.13, 31.87], [2.3, 13.11, 31.18], [1.19, 11.47, 30.96], [3.58, 13.85, 29.89], [2.28, 10.33, 29.62], [4.79, 12.2, 29.59], [4.65, 15.15, 50.55], [2.29, 2.7, 50.36], [3.54, 1.3, 49.59], [1.03, 3.89, 49.36], [2.04, 0.44, 48.69], [4.57, 2.55, 48.38], [4.55, 0.02, 47.89], [2.04, 3.03, 47.52], [1.01, 1.31, 46.94], [3.58, 3.86, 46.57], [2.61, 0.58, 46.03], [0.09, 2.55, 45.57], [0.09, 0.03, 45.28], [2.66, 3.19, 44.75], [3.58, 1.3, 44.25], [0.98, 3.82, 43.87], [1.89, 0.66, 43.37], [4.46, 2.55, 42.79], [4.46, 0.02, 42.62], [1.92, 3.18, 42.06], [0.97, 1.31, 41.57], [3.59, 3.84, 41.19], [2.64, 0.64, 40.69], [0.1, 2.55, 40.13], [0.1, 0.02, 39.97], [2.67, 3.19, 39.39], [3.58, 1.3, 38.88], [0.98, 3.82, 38.51], [1.89, 0.66, 38.0], [4.46, 2.55, 37.43], [4.46, 0.02, 37.26], [1.92, 3.18, 36.7], [0.97, 1.31, 36.2], [3.59, 3.84, 35.82], [2.64, 0.64, 35.33], [0.08, 2.56, 34.76], [0.07, 0.04, 34.41], [2.62, 3.22, 33.98], [3.51, 1.4, 33.54], [0.95, 3.83, 33.06], [2.06, 0.55, 32.43], [4.62, 2.37, 32.11], [4.75, 14.9, 31.13], [2.11, 2.98, 31.28], [1.09, 1.32, 30.67], [3.46, 3.93, 30.25], [2.47, 0.45, 29.5], [4.7, 2.49, 29.37]], "relaxed_positions_A": [[3.61, 3.54, 7.05], [1.2, 1.94, 7.68], [1.19, 6.58, 7.7], [3.61, 1.07, 9.17], [3.6, 5.68, 9.33], [1.2, 3.68, 10.08], [1.21, 7.48, 11.34], [3.61, 1.92, 12.02], [3.61, 4.97, 12.28], [1.2, 2.62, 13.63], [1.2, 5.67, 13.89], [3.61, 0.15, 14.56], [3.61, 3.94, 15.85], [1.2, 1.87, 16.52], [1.2, 6.42, 16.78], [3.61, 1.17, 18.13], [3.61, 5.72, 18.39], [1.2, 3.65, 19.06], [1.2, 7.44, 20.34], [3.61, 1.92, 21.02], [3.61, 4.97, 21.28], [1.2, 2.62, 22.63], [1.2, 5.67, 22.89], [3.57, 0.16, 23.6], [3.64, 3.83, 24.85], [1.22, 1.99, 25.51], [1.26, 6.33, 25.77], [3.55, 1.22, 27.47], [3.67, 5.39, 27.55], [1.11, 3.82, 27.87], [3.61, 11.13, 7.05], [1.2, 9.53, 7.68], [1.19, 14.17, 7.7], [3.61, 8.66, 9.17], [3.6, 13.27, 9.33], [1.2, 11.27, 10.08], [1.21, 15.07, 11.34], [3.61, 9.51, 12.02], [3.61, 12.56, 12.28], [1.2, 10.21, 13.63], [1.2, 13.26, 13.89], [3.61, 7.74, 14.56], [3.61, 11.53, 15.85], [1.2, 9.46, 16.52], [1.2, 14.01, 16.78], [3.61, 8.76, 18.13], [3.61, 13.31, 18.39], [1.2, 11.24, 19.06], [1.2, 15.03, 20.34], [3.61, 9.51, 21.02], [3.61, 12.56, 21.28], [1.2, 10.21, 22.63], [1.2, 13.26, 22.89], [3.63, 7.75, 23.53], [3.61, 11.51, 24.8], [1.22, 9.31, 25.53], [1.15, 14.28, 25.73], [3.69, 8.45, 27.33], [3.56, 13.4, 27.08], [1.17, 11.47, 27.69], [4.64, 4.94, 50.47], [2.28, 7.68, 50.29], [3.53, 6.27, 49.52], [1.02, 8.86, 49.29], [2.03, 5.41, 48.61], [4.56, 7.52, 48.31], [4.54, 4.99, 47.82], [2.03, 8.0, 47.45], [1.0, 6.28, 46.87], [3.57, 8.83, 46.5], [2.6, 5.55, 45.96], [0.08, 7.52, 45.5], [0.08, 5.0, 45.21], [2.65, 8.16, 44.68], [3.57, 6.27, 44.18], [0.97, 8.8, 43.8], [1.88, 5.63, 43.3], [4.45, 7.52, 42.72], [4.45, 5.0, 42.55], [1.91, 8.15, 41.99], [0.96, 6.28, 41.5], [3.58, 8.81, 41.12], [2.63, 5.61, 40.62], [0.09, 7.52, 40.06], [0.09, 4.99, 39.89], [2.66, 8.16, 39.32], [3.57, 6.27, 38.81], [0.97, 8.8, 38.44], [1.89, 5.63, 37.93], [4.45, 7.52, 37.35], [4.45, 5.0, 37.19], [1.91, 8.15, 36.62], [0.96, 6.28, 36.13], [3.58, 8.81, 35.75], [2.63, 5.61, 35.25], [0.07, 7.5, 34.71], [0.06, 4.97, 34.45], [2.62, 8.1, 33.99], [3.48, 6.23, 33.42], [0.96, 8.69, 33.08], [1.79, 5.66, 32.51], [4.35, 7.54, 32.07], [4.32, 5.01, 31.59], [1.83, 7.94, 31.21], [0.63, 6.48, 30.5], [3.33, 9.08, 30.7], [1.75, 5.04, 29.8], [4.45, 8.07, 29.46], [4.64, 10.0, 50.47], [2.28, 12.74, 50.29], [3.53, 11.33, 49.52], [1.02, 13.92, 49.29], [2.03, 10.47, 48.61], [4.56, 12.58, 48.31], [4.54, 10.05, 47.82], [2.03, 13.06, 47.45], [1.0, 11.34, 46.87], [3.57, 13.89, 46.5], [2.6, 10.61, 45.96], [0.08, 12.58, 45.5], [0.08, 10.06, 45.21], [2.65, 13.22, 44.68], [3.57, 11.33, 44.18], [0.97, 13.86, 43.8], [1.88, 10.69, 43.3], [4.45, 12.58, 42.72], [4.45, 10.06, 42.55], [1.91, 13.21, 41.99], [0.96, 11.34, 41.5], [3.58, 13.87, 41.12], [2.63, 10.67, 40.62], [0.09, 12.58, 40.06], [0.09, 10.05, 39.89], [2.66, 13.22, 39.32], [3.57, 11.33, 38.81], [0.97, 13.86, 38.44], [1.89, 10.69, 37.93], [4.45, 12.58, 37.35], [4.45, 10.06, 37.19], [1.91, 13.21, 36.62], [0.96, 11.34, 36.13], [3.58, 13.87, 35.75], [2.63, 10.67, 35.25], [0.07, 12.6, 34.8], [0.14, 10.04, 34.5], [2.63, 13.16, 33.94], [3.66, 11.36, 33.48], [1.11, 13.98, 32.97], [2.23, 10.34, 32.41], [-0.01, 12.52, 32.26], [4.66, 10.09, 31.83], [2.28, 13.07, 31.15], [1.15, 11.44, 30.89], [3.57, 13.83, 29.83], [2.25, 10.34, 29.57], [4.73, 12.13, 29.56], [4.64, 15.06, 50.47], [2.28, 2.62, 50.29], [3.53, 1.21, 49.52], [1.02, 3.8, 49.29], [2.03, 0.35, 48.61], [4.56, 2.46, 48.31], [4.54, -0.07, 47.82], [2.03, 2.94, 47.45], [1.0, 1.22, 46.87], [3.57, 3.77, 46.5], [2.6, 0.49, 45.96], [0.08, 2.46, 45.5], [0.08, -0.06, 45.21], [2.65, 3.1, 44.68], [3.57, 1.21, 44.18], [0.97, 3.74, 43.8], [1.88, 0.57, 43.3], [4.45, 2.46, 42.72], [4.45, -0.06, 42.55], [1.91, 3.09, 41.99], [0.96, 1.22, 41.5], [3.58, 3.75, 41.12], [2.63, 0.55, 40.62], [0.09, 2.46, 40.06], [0.09, -0.07, 39.89], [2.66, 3.1, 39.32], [3.57, 1.21, 38.81], [0.97, 3.74, 38.44], [1.89, 0.57, 37.93], [4.45, 2.46, 37.35], [4.45, -0.06, 37.19], [1.91, 3.09, 36.62], [0.96, 1.22, 36.13], [3.58, 3.75, 35.75], [2.63, 0.55, 35.25], [0.08, 2.48, 34.75], [0.07, -0.04, 34.36], [2.62, 3.14, 33.94], [3.55, 1.34, 33.45], [0.99, 3.8, 32.96], [2.08, 0.51, 32.38], [4.67, 2.32, 32.1], [4.78, 14.87, 31.09], [2.15, 2.94, 31.24], [1.1, 1.3, 30.6], [3.46, 3.94, 30.14], [2.5, 0.43, 29.48], [4.71, 2.45, 29.36]], "largest_force_eV_per_A": 0.04}, "notes_on_the_results": {"warnings": ["HfZrO₄'s bare levels, and so the dipole, are those of its partly filled plane, and may be far from a real surface's. So may the line-up, where the crystals hardly bond."]}, "run_times": ["structure search with the learned potential PET-MAD and D3 (204 atoms): 557 s on 16 vCPUs (AMD EPYC).", "r²SCAN+rVV10 potentials and edges of a bulk crystal in our DFT code, 2 runs (12 atoms): 7 to 9 s each on 16 vCPUs (AMD EPYC).", "HSE06 band edges of a bulk crystal in our DFT code, 2 runs (12 atoms): 15 to 19 s each on 16 vCPUs (Intel Xeon).", "r²SCAN+rVV10 relaxation of a slab in our DFT code, 5 runs (60 to 204 atoms): 81 to 2,242 s each on 16 vCPUs (AMD EPYC, Intel Xeon).", "r²SCAN+rVV10 single point of a slab in our DFT code, 5 runs (60 to 204 atoms): 44 to 596 s each on 16 vCPUs (AMD EPYC)."]}